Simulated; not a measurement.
{"formula": "TaNi2Sb2", "space_group": "Pnma", "property": "Bader charges", "method": {"name": "r²SCAN+rVV10, with Bader's analysis of the density", "program": "our DFT code", "known_error": "In our tests on over 100 crystals, our DFT code's and VASP's mean charges of an element differed by 0.01 e in the median, and by about 0.3 e at most, in perchlorates, where our DFT code's match a calculation with all the electrons."}, "notes": ["Sites are numbered by element in the order of the structure's list, and are given only where an element's atoms differ by 0.05 e or more.", "A Bader charge is not an oxidation state: in a salt it's usually smaller, and in an alloy it also counts how the atoms share the space.", "Our own script averages the atoms' charges, and gives any maximum of the density on a bond between two like atoms of a non-metal or metalloid to those atoms.", "Electrons between the atoms, as in an electride, count as an atom's unless the density has a maximum there.", "The values leave out spin–orbit coupling."], "values": {"mean_charges_e": {"Ta": 1.36, "Ni": -0.7, "Sb": 0.02}, "charges_of_unlike_sites_e": {"Sb1": 0.17, "Sb2": -0.14}, "mean_basin_volumes_Å3": {"Ta": 13.7, "Ni": 13.2, "Sb": 27.7}}, "structure": {"cell": {"a": 6.444, "b": 3.252, "c": 18.212}, "sites": [["Ta", "4c", 0.1076, 0.25, 0.2277], ["Ni", "4c", 0.0905, 0.25, 0.6864], ["Ni", "4c", 0.1954, 0.25, 0.8154], ["Sb", "4c", 0.1036, 0.25, 0.4002], ["Sb", "4c", 0.3908, 0.25, 0.5899]], "relaxed_in": "r²SCAN+rVV10", "starting_structure": "a guess, made by putting other elements into another crystal's structure, and relaxing or resizing it with learned potentials"}, "ground_state": {"method": "r²SCAN+rVV10", "program": "our DFT code", "energy_above_hull_meV_per_atom": 92, "magnetic_order": "none"}, "run_times": {"this_property": ["Our DFT code, r²SCAN+rVV10 single point with Bader charges (20 atoms, 220 k-points): 46 s on 16 vCPUs (Intel Xeon)."]}}